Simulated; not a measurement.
{"formula": "Ba3Sr2Ti5O15", "space_group": "C2/m", "property": "relaxed structure and ground state", "method": {"name": "PBE0", "program": "dft", "in_general": "The crystal is relaxed with density functional theory in a plane-wave PAW code, using PBE0, a hybrid functional with a quarter of exact exchange, with spin. DFT starts from a learned potential's guess (PET-MAD or PET-OMat) where that lies near the starting structure, and from the starting structure too where the guess goes far. A few collinear magnetic orders are tried wherever a moment survives, and the relaxation keeps the starting symmetry unless such an order lowers it. All this is at 0 K, for perfectly ordered crystals, without zero-point energy, spin–orbit coupling, a Hubbard U or long-range dispersion forces. Here r²SCAN relaxes each crystal first and searches its magnetic orders. PBE0 then relaxes it again on a coarser k-mesh, and its energy is corrected to the usual mesh by the change that r²SCAN shows between the two. In HSE06, where we tested it, that leaves an error of about 2 meV per atom in an insulator, and up to 20 in a metal. Where both functionals give a crystal no moments and a gap of over 0.15 eV, and r²SCAN shows that the coarser mesh displaces its structure, that is corrected in the same way.", "caveats": ["Here k is in the reciprocal axes of the conventional cell. PBE0 is meant for wide gaps. In our tests, those that it put under 5 eV were 0.5 eV too wide on average, though ZnO's and AgCl's were a little too narrow.", "The real crystal has Ba and Sr at random. This is an ordered model of it, in a supercell of five formula units, which isn't cubic."]}, "structure": {"cell": {"a": 16.723, "b": 5.579, "c": 6.833, "beta": 105.8}, "sites": [["Ba", "2a", 0, 0, 0], ["Ba", "4i", 0.4001, 0, 0.6014], ["Sr", "4i", 0.1996, 0, 0.8006], ["Ti", "2c", 0, 0, 0.5], ["Ti", "4i", 0.2011, 0, 0.2999], ["Ti", "4i", 0.3979, 0, 0.0995], ["O", "2b", 0, 0.5, 0], ["O", "4f", 0.25, 0.25, 0.5], ["O", "4i", 0.1006, 0, 0.3996], ["O", "4i", 0.2994, 0, 0.1989], ["O", "8j", 0.0522, 0.2476, 0.7002], ["O", "8j", 0.1531, 0.2504, 0.0973]], "relaxed_in": "PBE0", "starting_structure": "a guess, made by putting Sr on some of the Ba sites of a supercell of BaTiO3", "before_relaxation": {"space_group": "C2/m", "cell": {"a": 16.793, "b": 5.598, "c": 6.856, "beta": 105.79}, "sites": [["Ba", "2a", 0, 0, 0], ["Ba", "4i", 0.4, 0, 0.6], ["Sr", "4i", 0.2, 0, 0.8], ["Ti", "2c", 0, 0, 0.5], ["Ti", "4i", 0.2, 0, 0.3], ["Ti", "4i", 0.4, 0, 0.1], ["O", "2b", 0, 0.5, 0], ["O", "4f", 0.25, 0.25, 0.5], ["O", "4i", 0.1, 0, 0.4], ["O", "4i", 0.3, 0, 0.2], ["O", "8j", 0.05, 0.25, 0.7], ["O", "8j", 0.15, 0.25, 0.1]]}}, "values": {"volume_Å3_per_atom": 12.27, "density_g_per_cm3": 5.77, "band_gap_eV": 4.03, "least_direct_gap_eV": 4.16, "magnetic_order": "none"}, "notes_on_the_results": {"notes": ["Relaxed Ba₃Sr₂Ti₅O₁₅: space group C2/m, 25 atoms in the primitive cell, 12.27 Å³ per atom, 5.77 g/cm³", "Neighbours: Ba1 and Ba2 have 12 O at 2.78 to 2.83 Å [BaO₁₂ cuboctahedron]. Sr has 12 O at 2.74 to 2.80 Å [SrO₁₂ cuboctahedron]. Ti1, Ti2 and Ti3 have 6 O at 1.95 to 2.00 Å [TiO₆ octahedron]. O1 has 2 Ti at 2.00 Å (180° apart) and 4 Ba (2 at 2.78 and 2 at 2.79 Å). O2 and O6 have 2 Ti at 1.96 to 1.98 Å (178 to 180° apart), 2 Ba at 2.79 to 2.83 Å and 2 Sr at 2.74 to 2.80 Å. O3 and O5 have 2 Ti at 1.97 to 1.98 Å (179 to 180° apart), 1 Sr at 2.75 to 2.79 Å and 3 Ba at 2.79 to 2.82 Å. O4 has 2 Ti at 1.95 Å (180° apart), 3 Sr (1 at 2.78 and 2 at 2.79 Å) and 1 Ba at 2.81 Å. The shortest Sr–Ti distance is 3.39 Å, Ba–Ti 3.40 Å, Ti–Ti 3.89 Å, Ba–Sr 3.93 Å, Ba–Ba 3.94 Å and Sr–Sr 3.94 Å.", "Formation energy: −3.263 eV per atom, from bcc Ba (space group Im-3m), fcc Sr (space group Fm-3m), ω-Ti (space group P6/mmm; PBE0 puts this form 12 meV per atom lower than hcp Ti) and O₂ molecules.", "Magnetism: no moments.", "r²SCAN had relaxed the crystal to 12.42 Å³ per atom.", "Band gap (PBE0): 4.03 eV, indirect, from the zone-boundary point k = (1, 0, −0.5) to Γ. The least direct gap is 4.16 eV, at a point near k = (0.1, 0.06, 0.11). On this structure r²SCAN's gap is 2.23 eV, and its least direct gap is 2.35 eV. Here k is in the reciprocal axes of the conventional cell. PBE0 is meant for wide gaps. In our tests, those that it put under 5 eV were 0.5 eV too wide on average, though ZnO's and AgCl's were a little too narrow."]}, "run_times": {"this_calculation": ["The learned potential PET-MAD, first guess at the structure, which DFT may not use (25 atoms): 16 s on 4 vCPUs (AMD EPYC).", "r²SCAN single point, 3 runs (25 atoms): from 6 s (36 k-points, spin-polarised) to 14 s (144 k-points) on 16 vCPUs (AMD EPYC), summing to 30 s.", "r²SCAN single point (25 atoms, 20 k-points): 11 s on 4 vCPUs (Intel Xeon).", "r²SCAN relaxation (25 atoms, 36 k-points, 4 steps): 9 s on 16 vCPUs (AMD EPYC).", "PBE0 relaxation (25 atoms, 20 k-points, 5 steps): 45 s on 16 vCPUs (AMD EPYC).", "r²SCAN single point with band energies, 3 runs (25 atoms, 36 k-points): from 6 s (bands at 35 k-points) to 11 s (bands at 86 k-points) on 16 vCPUs (AMD EPYC), summing to 26 s.", "r²SCAN single point with band energies (25 atoms, 36 k-points, bands at 10 k-points): 18 s on 4 vCPUs (Intel Xeon).", "PBE0 single point with band energies (25 atoms, 36 k-points, bands at 10 k-points): 45 s on 16 vCPUs (AMD EPYC).", "Together these used 44 vCPU-minutes."]}}